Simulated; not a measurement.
{"material": "P2/c NiWO₄(120) on P2₁ Te₂O₅(001)", "family": "junctions of semiconductors and insulators", "design": {"substrate": "Te2O5", "film": "NiWO4", "fit": 1}, "method": "One abrupt interface between two stoichiometric slabs in vacuum, at 0 K, with the film strained to the substrate. Indices are on the axes of each space group's standard setting. Each crystal was relaxed beforehand in r²SCAN+rVV10 in VASP. The learned potential PET-MAD ranked its faces and endings, and with D3 chose the arrangement, and but for magnetic metals and some other magnets set the film's thinning and inner displacements and each slab's far face, which DFT holds as they are. r²SCAN+rVV10 in our DFT code (PAW, 480 eV, dipole correction) relaxed up to 6 Å on each side of the interface, and the same atoms of each slab alone, for up to three pairs of endings. The values are those of the pair with the highest work of separation less the cost of its two cuts, which is the potential's less what the bare slabs gain in DFT. Band edges are those of the unstrained bulk crystals in HSE06, plus any spin–orbit shift from r²SCAN in VASP, lined up by the atoms' potentials in each slab's middle, and followed to the interface along any field there.", "check_against_measurements": {"summary": "The valence offsets were compared with published measurements on 103 pairs, whatever face was measured, and the conduction offsets on 40, many of them derived from measured gaps. They were 0.91 and 0.93 eV off (root mean square). Half of the valence offsets were within 0.38 eV, but 19 missed by over 1 eV, and the worst by 3.9 eV. Sorted afterwards, those with a face that is said to be made neutral by a partly filled plane, or with a warning of a field, did no better than predicting no change, and those with a gap of over 6 eV were about 1.2 eV off. The work and the dipole are unchecked. About a fifth of the library was added after this comparison: most of its magnets, ordered alloys and semimetals, every crystal of over 24 atoms, and those with Pr, Nd or a noble gas.", "properties": {"valence offset": {"bar": "missed, with a mean error in a change of 0.92 eV, against a bar of 0.35 and 1.76 for predicting no change", "least_change_taken_as_resolved": "0.95 eV"}, "conduction offset": {"bar": "missed, with a mean error in a change of 0.70 eV, against a bar of 0.35 and 1.42 for predicting no change", "least_change_taken_as_resolved": "0.95 eV"}}}, "warnings": ["HSE06 can miss a magnet's gap by over 1 eV. It makes those of iron(III)'s and chromium(III)'s oxides too wide, and those of manganese(II)'s compounds too narrow.", "Nothing tests how far the two crystals would react in time, or whether this interface could be grown. Other faces, endings or oxygen contents can give very different values."], "caution": "Some of these results are doubtful; see the notes after them.", "substrate": {"formula": "Te2O5", "space_group": "P2_1", "lattice_lengths_A": [5.371, 4.681, 7.903], "face": "(001)", "cells_in_the_ending": 1, "outer_planes_before_relaxing": "O, Te at 0.8 Å, O₂ at 2.1 Å, O₂ at 3.0 Å (the cut goes through a plane of O₂, and leaves it partly filled, with O)", "on_the_relaxed_bare_face": "each element's outermost atom lies at a depth of 0.0 Å for O and 0.8 Å for Te", "hse06_gap_eV": 3.33, "r2scan_rvv10_gap_without_spin_orbit_coupling_eV": 2.56, "spin_orbit_coupling_included": true, "bare_ionisation_energy_eV": 8.28, "bare_electron_affinity_eV": 4.95}, "film": {"formula": "NiWO4", "space_group": "P2/c", "lattice_lengths_A": [4.557, 5.634, 4.89], "face": "(120)", "cells_in_the_ending": 1, "outer_planes_before_relaxing": "Ni, O₂ at 0.4 Å, WO at 1.4 Å, O₃ at 1.7 Å (the cut goes through a plane of O₄, and leaves it partly filled, with O₂)", "on_the_relaxed_bare_face": "each element's outermost atom lies at a depth of 0.0 Å for O, 0.6 Å for Ni and 1.3 Å for W", "note": "The lattice lengths are the unstrained crystal's, and the bare levels the strained film's.", "hse06_gap_eV": 3.89, "r2scan_rvv10_gap_without_spin_orbit_coupling_eV": 2.11, "spin_orbit_coupling_included": false, "bare_ionisation_energy_eV": 8.19, "bare_electron_affinity_eV": 4.31}, "fit": "1 cell of NiWO₄(120) on 2 of Te₂O₅(001), with [001] along [010], in 50.3 Å² and 180 atoms; the film is strained by +0.3% and −4.3% in the plane and +2.3% along its normal", "values": {"valence_offset_eV": 0.51, "conduction_offset_eV": 1.06, "work_of_separation_J_per_m2": 0.85, "shortest_distance_across_A": 1.95, "interface_dipole_eV": 0.42, "alignment": "staggered (type II), with the lower conduction edge in Te₂O₅ and the higher valence edge in NiWO₄"}, "standard_errors": {}, "definitions": {"valence_offset_eV": "The film's valence edge less the substrate's.", "conduction_offset_eV": "The film's conduction edge less the substrate's.", "work_of_separation_J_per_m2": "The energy to part the interface into two relaxed slabs, with the film still strained.", "shortest_distance_across_A": "The shortest distance between an atom of the substrate and one of the film.", "interface_dipole_eV": "How far joining raises the film's levels against the substrate's, from where a common vacuum level puts them."}, "search": ["the learned potential PET-MAD, with D3's dispersion, relaxed 32 placings, and has a work of separation of 0.83 J/m² for this one", "Te₂O₅ ends, before relaxing and in one cell of its face, in O, Te at 0.8 Å, O₂ at 2.1 Å, O₂ at 3.0 Å (the cut goes through a plane of O₂, and leaves it partly filled, with O)", "NiWO₄ ends, before relaxing and in one cell of its face, in Ni, O₂ at 0.4 Å, WO at 1.4 Å, O₃ at 1.7 Å (the cut goes through a plane of O₄, and leaves it partly filled, with O₂)", "the potential has no spin, and was given Mg in place of Ni"], "other_endings": [], "bonding": "shortest distance across 1.95 Å (W–O, the film's atom first); contacts within 1.17 times their covalent radii and 0.7 Å of both atoms' shortest: W–O 2.0 per nm² at 1.95 Å, Ni–O 2.0 per nm² at 1.98 Å, O–Te 4.0 per nm² at 1.99–2.31 Å", "magnetism": ["bulk NiWO₄ is antiferromagnetic, with 1.6 µB on Ni, which came lowest from 7 collinear starts in VASP's r²SCAN before it was relaxed, by 11 meV for each magnetic atom; longer and non-collinear orders weren't tried, and the real crystal's may differ", "in our DFT code's spheres, which differ from VASP's, its magnetic atoms nearest the interface have 1.6 µB on Ni, against 1.6 µB on Ni at the bare face; inside the slab they have 1.6 µB on Ni", "NiWO₄'s cells are counted as magnetic ones, and its slab's moments needn't cancel", "NiWO₄'s edges leave out spin–orbit coupling", "with spins started as in the bulk, the joined cell has 0.0 µB, and its parts 0.0"], "moments_of_the_structures_atoms_bohr_magnetons": [0.0, -0.0, -0.0, 0.0, -0.0, -0.0, -0.0, 0.0, -0.0, 0.0, 0.0, -0.0, 0.0, 0.0, 0.0, -0.0, 0.0, 0.0, 0.0, -0.0, 0.0, 0.0, 0.0, -0.0, 0.0, 0.0, -0.0, 0.0, 0.0, 0.0, -0.0, -0.0, 0.0, -0.0, -0.0, 0.0, 0.0, 0.0, 0.0, 0.01, 0.0, 0.04, 0.0, -0.0, 0.0, 0.0, 0.0, 0.0, 0.0, -0.0, -0.0, 0.0, 0.0, 0.0, 0.0, 0.0, 0.0, 0.0, -0.0, 0.0, 0.0, -0.0, 0.0, 0.0, 0.0, -0.0, 0.0, -0.0, 0.0, -0.0, -0.0, -0.0, 0.0, -0.0, 0.0, 0.0, -0.0, 0.0, 0.0, 0.0, 0.0, 0.0, 0.0, 0.02, -1.58, -0.04, -0.05, -0.01, -0.03, 0.03, 0.02, -0.04, 0.0, 1.64, 0.02, -0.1, 0.02, -0.07, -1.64, 0.0, 0.02, -0.05, -0.07, 0.03, -0.0, -1.63, -0.05, 0.03, -0.03, 0.04, 1.63, -0.0, -0.02, 0.05, 0.05, -0.02, -0.0, 1.62, 0.05, -0.02, 0.02, -0.05, -1.61, 0.0, 0.02, -0.05, -0.05, 0.02, 0.0, -1.61, -0.05, 0.02, -0.03, 0.05, 1.61, -0.0, -0.02, 0.05, 0.05, -0.02, -0.0, 1.61, 0.06, -0.02, 0.03, -0.06, -1.61, 0.0, 0.02, -0.05, -0.05, 0.02, 0.0, -1.61, -0.05, 0.02, -0.02, 0.05, 1.61, 0.0, -0.04, 0.07, 0.05, -0.02, 0.0, 1.61, 0.05, -0.02, 0.02, -0.02, -1.58, -0.0, 0.05, -0.02, -0.03, 0.03, 0.01, 0.03, 0.06, 1.59], "structure": {"cell_A": [[4.681, 0.0, 0.0], [0.0, 10.741, 0.0], [0.0, 0.0, 57.6]], "symbols": "O Te O O O O Te Te O O O O Te O O Te O O O O Te Te O O O O Te O O Te O O O O Te Te O O O O Te O O Te O O O O Te Te O O O O Te O O Te O O O O Te Te O O O O Te O O Te O O O O Te Te O O O O Te O Ni O O W O O O O W Ni O O O O Ni W O O O O W Ni O O O O Ni W O O O O W Ni O O O O Ni W O O O O W Ni O O O O Ni W O O O O W Ni O O O O Ni W O O O O W Ni O O O O Ni W O O O O W Ni O O O O Ni W O O O O W O O Ni", "substrate_atoms": 84, "positions_from_the_learned_potential_A": [[1.76, 0.84, 6.8], [0.27, 1.3, 7.69], [0.95, 2.68, 8.91], [0.42, 5.3, 9.07], [3.0, 1.24, 9.89], [3.07, 3.91, 9.92], [1.83, 2.62, 10.6], [4.15, 5.28, 10.75], [0.73, 3.98, 11.42], [0.68, 1.3, 11.44], [2.79, 2.54, 12.26], [3.33, 5.24, 12.44], [2.35, 1.25, 13.62], [3.99, 1.57, 14.46], [1.65, 2.97, 14.55], [0.01, 3.29, 15.39], [0.98, 4.67, 16.57], [0.44, 2.01, 16.75], [3.06, 3.3, 17.55], [3.05, 0.62, 17.59], [1.84, 4.66, 18.22], [4.18, 1.94, 18.41], [0.71, 0.62, 19.04], [0.72, 3.31, 19.08], [2.78, 4.59, 19.88], [3.33, 1.94, 20.07], [2.35, 3.32, 21.25], [3.99, 3.63, 22.08], [1.65, 5.04, 22.18], [0.01, 5.35, 23.02], [0.96, 1.37, 24.23], [0.43, 4.06, 24.39], [2.98, 5.27, 25.2], [3.07, 2.6, 25.27], [1.79, 1.31, 25.91], [4.15, 3.99, 26.06], [0.72, 2.71, 26.74], [0.65, 10.74, 26.76], [2.69, 1.33, 27.62], [3.33, 3.95, 27.79], [2.74, 10.7, 28.97], [4.36, 0.67, 29.52], [1.76, 6.21, 6.8], [0.27, 6.67, 7.69], [0.95, 8.05, 8.91], [0.42, 10.67, 9.07], [3.0, 6.61, 9.89], [3.07, 9.28, 9.92], [1.83, 7.99, 10.6], [4.15, 10.65, 10.75], [0.73, 9.35, 11.42], [0.68, 6.67, 11.44], [2.79, 7.91, 12.26], [3.33, 10.61, 12.44], [2.35, 6.62, 13.62], [3.99, 6.94, 14.46], [1.65, 8.34, 14.55], [0.01, 8.66, 15.39], [0.98, 10.04, 16.57], [0.44, 7.38, 16.75], [3.06, 8.67, 17.55], [3.05, 5.99, 17.59], [1.84, 10.03, 18.22], [4.18, 7.31, 18.41], [0.71, 5.99, 19.04], [0.72, 8.68, 19.08], [2.78, 9.96, 19.88], [3.33, 7.31, 20.07], [2.35, 8.69, 21.25], [3.99, 9.0, 22.08], [1.65, 10.41, 22.18], [0.01, 10.72, 23.02], [0.97, 6.73, 24.25], [0.46, 9.43, 24.38], [3.0, 10.67, 25.24], [3.1, 7.96, 25.25], [1.82, 6.68, 25.92], [4.19, 9.34, 26.04], [0.77, 8.08, 26.74], [0.63, 5.38, 26.77], [2.78, 6.59, 27.58], [3.34, 9.31, 27.74], [2.39, 5.25, 29.01], [3.1, 6.73, 30.07], [2.16, 8.98, 50.2], [3.21, 10.53, 50.67], [2.09, 7.15, 50.8], [1.4, 6.08, 49.54], [4.46, 6.73, 49.35], [1.33, 4.34, 49.84], [0.12, 1.79, 49.53], [0.7, 9.79, 49.19], [3.98, 0.31, 49.14], [1.56, 2.75, 48.54], [3.24, 3.7, 48.06], [2.99, 9.18, 48.28], [2.45, 0.89, 48.2], [2.2, 6.41, 47.96], [3.87, 7.47, 47.58], [1.59, 9.95, 47.2], [0.08, 0.27, 47.1], [0.84, 8.38, 46.82], [4.62, 5.72, 46.76], [0.78, 3.04, 46.65], [3.93, 4.08, 46.51], [1.57, 6.51, 45.95], [3.2, 7.66, 45.6], [3.11, 2.43, 45.58], [2.43, 4.76, 45.52], [2.35, 10.36, 45.64], [3.99, 0.7, 45.19], [1.64, 3.13, 44.59], [0.1, 4.17, 44.45], [0.86, 1.56, 44.29], [0.04, 9.59, 44.32], [0.8, 6.98, 44.16], [3.95, 8.02, 44.02], [1.62, 10.43, 43.52], [3.21, 0.84, 43.17], [3.15, 6.36, 43.12], [2.44, 8.67, 43.04], [2.38, 3.46, 42.99], [3.97, 4.61, 42.64], [1.64, 7.02, 42.14], [0.11, 8.06, 42.0], [0.87, 5.45, 41.84], [0.05, 2.74, 41.87], [0.81, 0.13, 41.71], [3.96, 1.16, 41.57], [1.63, 3.57, 41.07], [3.21, 4.73, 40.72], [3.15, 10.25, 40.67], [2.45, 1.82, 40.59], [2.39, 7.34, 40.54], [3.97, 8.49, 40.19], [1.65, 0.16, 39.69], [0.12, 1.2, 39.54], [0.87, 9.33, 39.39], [0.05, 6.62, 39.41], [0.81, 4.01, 39.26], [3.96, 5.05, 39.12], [1.63, 7.46, 38.62], [3.22, 8.61, 38.27], [3.16, 3.39, 38.22], [2.46, 5.7, 38.14], [2.39, 0.49, 38.09], [3.98, 1.64, 37.74], [1.65, 4.05, 37.24], [0.12, 5.09, 37.09], [0.88, 2.48, 36.94], [0.06, 10.51, 36.96], [0.82, 7.9, 36.81], [3.98, 8.92, 36.68], [1.62, 0.63, 36.06], [3.26, 1.72, 35.68], [3.18, 7.28, 35.73], [2.51, 9.62, 35.68], [2.38, 4.43, 35.66], [4.02, 5.54, 35.27], [1.69, 7.97, 34.73], [0.18, 9.04, 34.66], [0.96, 6.35, 34.42], [0.05, 3.76, 34.45], [0.8, 1.06, 34.22], [3.97, 2.19, 34.11], [1.64, 4.62, 33.51], [3.32, 5.62, 33.12], [3.16, 0.46, 33.1], [2.49, 2.84, 33.19], [2.42, 8.39, 33.21], [4.11, 9.38, 32.84], [1.61, 1.12, 32.26], [0.13, 2.3, 32.16], [0.87, 10.34, 31.85], [4.64, 7.71, 31.87], [1.0, 5.2, 31.66], [4.12, 6.06, 31.59], [3.63, 4.39, 30.29], [2.2, 1.67, 30.63], [4.04, 2.47, 30.35]], "relaxed_positions_A": [[1.76, 0.84, 6.8], [0.27, 1.3, 7.69], [0.95, 2.68, 8.91], [0.42, 5.3, 9.07], [3.0, 1.24, 9.89], [3.07, 3.91, 9.92], [1.83, 2.62, 10.6], [4.15, 5.28, 10.75], [0.73, 3.98, 11.42], [0.68, 1.3, 11.44], [2.79, 2.54, 12.26], [3.33, 5.24, 12.44], [2.35, 1.25, 13.62], [3.99, 1.57, 14.46], [1.65, 2.97, 14.55], [0.01, 3.29, 15.39], [0.98, 4.67, 16.57], [0.44, 2.01, 16.75], [3.06, 3.3, 17.55], [3.05, 0.62, 17.59], [1.84, 4.66, 18.22], [4.18, 1.94, 18.41], [0.71, 0.62, 19.04], [0.72, 3.31, 19.08], [2.78, 4.59, 19.88], [3.33, 1.94, 20.07], [2.35, 3.32, 21.25], [3.99, 3.63, 22.08], [1.65, 5.04, 22.18], [0.01, 5.35, 23.02], [0.97, 1.34, 24.23], [0.41, 4.05, 24.37], [3.01, 5.3, 25.18], [3.0, 2.65, 25.26], [1.78, 1.31, 25.9], [4.15, 3.99, 26.04], [0.66, 2.66, 26.7], [0.69, 10.7, 26.74], [2.66, 1.33, 27.62], [3.34, 3.97, 27.76], [2.75, 10.73, 28.97], [4.4, 0.69, 29.45], [1.76, 6.21, 6.8], [0.27, 6.67, 7.69], [0.95, 8.05, 8.91], [0.42, 10.67, 9.07], [3.0, 6.61, 9.89], [3.07, 9.28, 9.92], [1.83, 7.99, 10.6], [4.15, 10.65, 10.75], [0.73, 9.35, 11.42], [0.68, 6.67, 11.44], [2.79, 7.91, 12.26], [3.33, 10.61, 12.44], [2.35, 6.62, 13.62], [3.99, 6.94, 14.46], [1.65, 8.34, 14.55], [0.01, 8.66, 15.39], [0.98, 10.04, 16.57], [0.44, 7.38, 16.75], [3.06, 8.67, 17.55], [3.05, 5.99, 17.59], [1.84, 10.03, 18.22], [4.18, 7.31, 18.41], [0.71, 5.99, 19.04], [0.72, 8.68, 19.08], [2.78, 9.96, 19.88], [3.33, 7.31, 20.07], [2.35, 8.69, 21.25], [3.99, 9.0, 22.08], [1.65, 10.41, 22.18], [0.01, 10.72, 23.02], [0.97, 6.71, 24.24], [0.43, 9.43, 24.36], [3.05, 10.71, 25.24], [3.03, 8.02, 25.24], [1.82, 6.68, 25.91], [4.19, 9.34, 26.03], [0.71, 8.03, 26.71], [0.66, 5.34, 26.72], [2.76, 6.6, 27.55], [3.34, 9.35, 27.71], [2.41, 5.24, 28.98], [3.21, 6.71, 29.96], [2.15, 9.1, 49.96], [3.2, 10.65, 50.43], [2.08, 7.28, 50.56], [1.39, 6.2, 49.3], [4.45, 6.86, 49.11], [1.32, 4.46, 49.6], [0.11, 1.91, 49.29], [0.69, 9.91, 48.95], [3.97, 0.43, 48.91], [1.54, 2.88, 48.31], [3.23, 3.82, 47.83], [2.98, 9.3, 48.04], [2.44, 1.02, 47.96], [2.19, 6.54, 47.73], [3.86, 7.59, 47.34], [1.58, 10.07, 46.96], [0.07, 0.4, 46.86], [0.83, 8.5, 46.59], [4.61, 5.84, 46.52], [0.77, 3.16, 46.42], [3.92, 4.2, 46.27], [1.56, 6.63, 45.71], [3.19, 7.79, 45.36], [3.1, 2.55, 45.35], [2.42, 4.89, 45.28], [2.34, 10.48, 45.4], [3.98, 0.82, 44.96], [1.63, 3.25, 44.36], [0.09, 4.29, 44.21], [0.85, 1.68, 44.05], [0.03, 9.71, 44.08], [0.79, 7.11, 43.93], [3.94, 8.14, 43.78], [1.61, 10.55, 43.28], [3.2, 0.96, 42.93], [3.14, 6.49, 42.88], [2.43, 8.8, 42.8], [2.37, 3.58, 42.75], [3.96, 4.73, 42.4], [1.63, 7.14, 41.9], [0.1, 8.18, 41.76], [0.86, 5.57, 41.6], [0.04, 2.86, 41.63], [0.8, 0.25, 41.47], [3.95, 1.29, 41.33], [1.62, 3.7, 40.83], [3.2, 4.85, 40.48], [3.14, 10.37, 40.43], [2.44, 1.94, 40.35], [2.38, 7.47, 40.3], [3.96, 8.62, 39.95], [1.64, 0.28, 39.45], [0.1, 1.32, 39.31], [0.86, 9.46, 39.15], [0.04, 6.75, 39.18], [0.8, 4.14, 39.02], [3.95, 5.17, 38.88], [1.62, 7.58, 38.38], [3.21, 8.73, 38.03], [3.15, 3.52, 37.98], [2.45, 5.83, 37.9], [2.38, 0.61, 37.85], [3.97, 1.76, 37.5], [1.64, 4.17, 37.0], [0.11, 5.21, 36.85], [0.87, 2.6, 36.7], [0.05, 10.63, 36.72], [0.81, 8.02, 36.57], [3.95, 9.05, 36.43], [1.63, 0.76, 35.93], [3.24, 1.82, 35.51], [3.16, 7.37, 35.54], [2.47, 9.75, 35.45], [2.4, 4.55, 35.42], [4.01, 5.63, 35.04], [1.67, 8.07, 34.54], [0.14, 9.14, 34.42], [0.94, 6.43, 34.24], [0.07, 3.86, 34.28], [0.83, 1.16, 34.08], [3.99, 2.27, 33.94], [1.69, 4.7, 33.48], [3.32, 5.69, 33.02], [3.18, 0.51, 32.98], [2.49, 2.92, 33.0], [2.44, 8.46, 33.02], [4.07, 9.42, 32.61], [1.63, 1.16, 32.15], [0.13, 2.33, 32.0], [0.87, 10.37, 31.77], [4.7, 7.74, 31.77], [1.06, 5.2, 31.6], [4.19, 6.07, 31.52], [3.65, 4.38, 30.28], [2.25, 1.67, 30.48], [4.03, 2.49, 30.2]], "largest_force_eV_per_A": 0.122}, "notes_on_the_results": {"warnings": ["Te₂O₅'s bare levels, and so the dipole, are those of its partly filled plane, and may be far from a real surface's. So may the line-up, where the crystals hardly bond.", "NiWO₄'s bare levels, and so the dipole, are those of its partly filled plane, and may be far from a real surface's. So may the line-up, where the crystals hardly bond.", "The joined cell has rearranged, moving an atom of O in Te₂O₅ by 1.3 Å, and another search could end elsewhere."]}, "run_times": ["structure search with the learned potential PET-MAD and D3 (180 atoms): 920 s on 16 vCPUs (AMD EPYC).", "r²SCAN+rVV10 potentials and edges of a bulk crystal in our DFT code, 2 runs (14 to 24 atoms): 13 to 18 s each on 16 vCPUs (AMD EPYC).", "HSE06 band edges of a bulk crystal in our DFT code (14 atoms): 17 s on 16 vCPUs (AMD EPYC).", "HSE06 band edges of a bulk crystal in our DFT code (24 atoms): 15 s on 60 vCPUs (AMD EPYC).", "r²SCAN+rVV10 relaxation of a slab in our DFT code, 3 runs (84 to 180 atoms): 133 to 3,201 s each on 16 vCPUs (AMD EPYC, Intel Xeon).", "r²SCAN+rVV10 single point of a slab in our DFT code (180 atoms): 237 s on 60 vCPUs (Intel Xeon).", "r²SCAN+rVV10 single point of a slab in our DFT code, 2 runs (84 to 96 atoms): 55 to 408 s each on 16 vCPUs (Intel Xeon)."]}